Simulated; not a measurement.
{"property": "nucleation of a metal on a surface: a small cluster, flat against heaped", "metal": "Mg", "atoms": 3, "substrate": "Pt(111)", "series": ["Mg clusters on Pt(111), by the number of atoms", "Clusters of 3 atoms on Pt(111), by the metal", "Clusters of 3 Mg atoms, by the substrate"], "slab": "The slab was cut from the bulk crystal, and its lowest 32 atoms are held. Its cell has 64 atoms.", "method": "Plane-wave PAW DFT, with a dipole correction, a 3×3 k-mesh and 0.15 eV of Gaussian smearing, from which the energies are extrapolated to none. r²SCAN+rVV10 (cutoff 570 eV) chose the structures. RPBE (420 eV) and PBEsol (420 eV) relaxed those again wherever they give a value, with no wider search. Each of these has its own lattice constant. In the DFT code each final energy had a search for lower electronic states with collinear spins, which doesn't try every magnetic order. There is no spin–orbit, zero-point or thermal term, and no vibrations were calculated. The free atom is in each method's lowest state, which needn't be the real atom's.", "search": "The learned potentials PET-MAD-S v1.6.0 and PET-OMat-S v1.0.0 (with D3) relaxed 200 random, grown and altered starts, and any that split or came within 4.3 Å of its periodic image was dropped. r²SCAN+rVV10 at 450 eV on a 2×2 k-mesh shifted off Γ began to relax 8 of their low structures, and went on with 4, of which 2 had the full settings. A potential also chose some of the relaxations' steps, but every structure here ends on DFT's own forces (at most 0.06 eV/Å, or 0.08 in the other relaxed methods).", "definitions": "A cluster is heaped if an atom sits on top of others, or stands over 1.2 Å above one and clearly further from the slab, so an upright one counts. Any other is called flat, and can be tilted, puckered or even three-dimensional. Either may be a saddle. One under which a bond of the slab has parted counts apart, as reacted. Reactions, alloying and defects weren't searched for. But for their difference, the energies are of the lower of flat and heaped, and a positive binding is a gain.", "known_errors": "This method missed our own marks against measurements. In r²SCAN+rVV10, dimers' binding on metals had a median error of 47% (0.09 eV; always guessing the measured median gives 34%), too strong in 6 of 14, with the right sign in 10 of 11 changes over 0.1 eV. Lone atoms' binding, nearly all on metals, had a median error of 26% (0.53 eV; always guessing the measured median gives 15%), too strong in 21 of 26, with the right sign in 48 of 62 changes over 0.1 eV. Whether the flat cluster of six is the lower gave the observed wetting in 50 of 59 pairs, and wrongly said 'wets' in 9 and 'does not wet' in 0, while guessing that metals alone are wetted gets 50. No nitride, silica or passivated face was among these. A search of twice the effort from another seed, on 25 random pairs of this sort, ended over 0.1 eV lower for 8 of 129 structures and as much higher for 1 (by at most 1.2 eV, or 11% of that one's binding against free atoms). It found 6 forms that the first hadn't, and missed 3. With a denser mesh (and a metal one layer thicker) or a wider sheet, the binding per atom of 12 clusters of four against free atoms moved by at most 0.09 eV (2%). Heaped less flat moved by at most 0.11 eV (10% of its mean size), but for one case whose new search missed the lowest heap, by 2.0 eV.", "doubts": ["Some of these results are doubtful; see the notes after them."], "energies_eV": {"binding per atom, against lone adatoms": {"r²SCAN+rVV10": -0.18, "RPBE": -0.14, "PBEsol": -0.16}, "binding of the last atom, against a lone adatom": {"r²SCAN+rVV10": -0.26, "RPBE": -0.18, "PBEsol": -0.23}, "energy per atom over the bulk metal": {"r²SCAN+rVV10": -1.51, "RPBE": -1.19, "PBEsol": -1.38}, "binding per atom, against free atoms": {"r²SCAN+rVV10": 3.33, "RPBE": 2.52, "PBEsol": 3.09}}, "agreement_on_the_sign": {"binding per atom, against lone adatoms": "all 3 methods agree"}, "forms_not_found": {"heaped": "The potentials' search gave no heaped structure, so DFT tried none."}, "structures_in_r²SCAN+rVV10": {"surface_cell_ang": [[11.1, 0.0], [5.55, 9.62]], "flat": {"shape": "planar", "raised_atoms": 0, "distances_between_neighbours_ang": [3.15, 3.15, 3.16], "each_atom's_nearest_in_the_slab_ang": ["Pt 2.51, Pt 2.62, Pt 2.62", "Pt 2.51, Pt 2.62, Pt 2.62", "Pt 2.51, Pt 2.62, Pt 2.62"], "heights_over_the_clean_slab's_highest_atom_but_H_ang": [2.08, 2.08, 2.08], "largest_move_of_a_slab_atom_but_H_ang": 0.12, "bader_charge_e": 3.89, "atoms'_Hirshfeld_moments_muB": [0.0, 0.0, 0.0], "moment_of_the_cell_muB": 0.0, "work_function_eV": 3.89, "binding_within_the_cluster_lifted_off_and_frozen_eV": 0.61, "binding_of_that_frozen_cluster_to_the_slab_eV": 9.37, "distance_to_its_periodic_image_ang": 7.9, "atoms_from_its_middle_ang": ["Mg 0.00 -1.82 0.00", "Mg 1.58 0.91 0.00", "Mg -1.58 0.91 0.00"], "nearest_slab_atoms_ang": ["Pt 2.84 1.64 -2.05", "Pt 0.00 -3.28 -2.05", "Pt -2.84 1.64 -2.05", "Pt 1.42 -0.82 -1.96", "Pt 0.00 1.64 -1.96", "Pt -1.42 -0.82 -1.96"]}}, "lone_adatom": {"binding_against_the_free_atom_eV": {"r²SCAN+rVV10": 3.51, "RPBE": 2.66, "PBEsol": 3.26}, "in_r²SCAN+rVV10": {"each_atom's_nearest_in_the_slab_ang": ["Pt 2.54, Pt 2.54, Pt 2.54"], "heights_over_the_clean_slab's_highest_atom_but_H_ang": [1.96], "largest_move_of_a_slab_atom_but_H_ang": 0.08, "bader_charge_e": 1.47, "atoms'_Hirshfeld_moments_muB": [0.0], "moment_of_the_cell_muB": 0.0, "work_function_eV": 4.59}}, "free_atom's_unpaired_electrons": {"r²SCAN+rVV10": 0.0, "RPBE": 0.0, "PBEsol": 0.0}, "bulk_metal_cohesive_energy_eV": {"r²SCAN+rVV10": 1.82, "RPBE": 1.33, "PBEsol": 1.72}, "clean_slab_in_r²SCAN+rVV10": {"work_function_eV": 5.83}, "other_runs": "Those of the lone adatom, the clean slab and the other references are in this pair's record of two atoms, and each smaller cluster's in its own.", "notes_on_the_results": {"doubts": ["The program questioned the state or energy of the lone adatom in r²SCAN+rVV10 (unconfirmed_nonmagnetic_state), the flat cluster of 2 in r²SCAN+rVV10 (unconfirmed_nonmagnetic_state), the flat cluster in r²SCAN+rVV10 (unconfirmed_nonmagnetic_state) and the clean slab in r²SCAN+rVV10 (unconfirmed_nonmagnetic_state)."]}, "run_times": ["search for a cluster's structures on the learned potential PET-MAD-S v1.6.0 (67 atoms): 523 s on 8 vCPUs (AMD EPYC).", "search for a cluster's structures on the learned potential PET-OMat-S v1.0.0 (67 atoms): 223 s on 8 vCPUs (AMD EPYC).", "r²SCAN+rVV10 points of a first look at a cluster (first steps chosen on PET-MAD-S v1.6.0, corrected to them), in the DFT code, 4 runs (67 atoms): 18 s each on one H100.", "r²SCAN+rVV10 points of a first look at a cluster (first steps chosen on PET-OMat-S v1.0.0, corrected to them), in the DFT code, 4 runs (67 atoms): 16 to 17 s each on one H100.", "r²SCAN+rVV10 points that relax a cluster (first steps chosen on PET-OMat-S v1.0.0, corrected to them), in the DFT code (67 atoms): 14 s on one H100.", "r²SCAN+rVV10 points that relax a cluster, with the search for lower states (first steps chosen on PET-MAD-S v1.6.0, corrected to them), in the DFT code, 2 runs (67 atoms): 81 to 85 s each on one H100.", "RPBE points that relax a cluster, with the search for lower states (first steps chosen on PET-MAD-S v1.6.0, corrected to them), in the DFT code (67 atoms): 31 s on one H100.", "PBEsol points that relax a cluster, with the search for lower states (first steps chosen on PET-MAD-S v1.6.0, corrected to them), in the DFT code (67 atoms): 31 s on one H100.", "r²SCAN+rVV10 single points of a cluster lifted off its slab, with the search for lower states, in the DFT code (3 atoms): 10 s on one H100."]}